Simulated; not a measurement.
{"material": "I4/mmm Ca₄As₂O(001) on Fm-3m SrSe(100)", "family": "junctions of semiconductors and insulators", "design": {"substrate": "SrSe", "film": "Ca4As2O", "fit": 1}, "method": "One abrupt interface between two stoichiometric slabs in vacuum, at 0 K, with the film strained to the substrate. Indices are on the axes of each space group's standard setting. Each crystal was relaxed beforehand in r²SCAN+rVV10 in VASP. The learned potential PET-MAD ranked its faces and endings, and with D3 chose the arrangement, and but for magnetic metals and some other magnets set the film's thinning and inner displacements and each slab's far face, which DFT holds as they are. r²SCAN+rVV10 in our DFT code (PAW, 480 eV, dipole correction) relaxed up to 6 Å on each side of the interface, and the same atoms of each slab alone, for up to three pairs of endings. The values are those of the pair with the highest work of separation less the cost of its two cuts, which is the potential's less what the bare slabs gain in DFT. Band edges are those of the unstrained bulk crystals in HSE06, plus any spin–orbit shift from r²SCAN in VASP, lined up by the atoms' potentials in each slab's middle, and followed to the interface along any field there.", "check_against_measurements": {"summary": "The valence offsets were compared with published measurements on 103 pairs, whatever face was measured, and the conduction offsets on 40, many of them derived from measured gaps. They were 0.91 and 0.93 eV off (root mean square). Half of the valence offsets were within 0.38 eV, but 19 missed by over 1 eV, and the worst by 3.9 eV. Sorted afterwards, those with a face that is said to be made neutral by a partly filled plane, or with a warning of a field, did no better than predicting no change, and those with a gap of over 6 eV were about 1.2 eV off. The work and the dipole are unchecked. About a fifth of the library was added after this comparison: most of its magnets, ordered alloys and semimetals, every crystal of over 24 atoms, and those with Pr, Nd or a noble gas.", "properties": {"valence offset": {"bar": "missed, with a mean error in a change of 0.92 eV, against a bar of 0.35 and 1.76 for predicting no change", "least_change_taken_as_resolved": "0.95 eV"}, "conduction offset": {"bar": "missed, with a mean error in a change of 0.70 eV, against a bar of 0.35 and 1.42 for predicting no change", "least_change_taken_as_resolved": "0.95 eV"}}}, "known_limit": "Our DFT code often warns that a k-mesh, which is shifted off Γ, lacks the crystal's symmetry. For 107 bulk crystals with that warning, the HSE06 gaps were within 0.1 eV of VASP's. Its effect on the slabs is untested.", "warnings": ["Nothing tests how far the two crystals would react in time, or whether this interface could be grown. Other faces, endings or oxygen contents can give very different values."], "substrate": {"formula": "SrSe", "space_group": "Fm-3m", "lattice_lengths_A": [6.251, 6.251, 6.251], "face": "(100)", "cells_in_the_ending": 1, "outer_planes_before_relaxing": "SrSe, SrSe at 3.1 Å", "on_the_relaxed_bare_face": "each element's outermost atom lies at a depth of 0.0 Å for Se and 0.1 Å for Sr", "hse06_gap_eV": 2.94, "r2scan_rvv10_gap_without_spin_orbit_coupling_eV": 2.6, "spin_orbit_coupling_included": true, "bare_ionisation_energy_eV": 4.9, "bare_electron_affinity_eV": 1.97}, "film": {"formula": "Ca4As2O", "space_group": "I4/mmm", "lattice_lengths_A": [4.53, 4.53, 15.358], "face": "(001)", "cells_in_the_ending": 1, "outer_planes_before_relaxing": "Ca, As at 0.5 Å, Ca₂O at 2.6 Å", "on_the_relaxed_bare_face": "each element's outermost atom lies at a depth of 0.0 Å for Ca, 0.4 Å for As and 2.5 Å for O", "note": "The lattice lengths are the unstrained crystal's, and the bare levels the strained film's.", "hse06_gap_eV": 1.86, "r2scan_rvv10_gap_without_spin_orbit_coupling_eV": 1.55, "spin_orbit_coupling_included": true, "bare_ionisation_energy_eV": 3.69, "bare_electron_affinity_eV": 1.83}, "fit": "1 cell of Ca₄As₂O(001) on 1 of SrSe(100), with [100] along [011], in 19.5 Å² and 33 atoms; the film is strained by −2.4% and −2.4% in the plane and +1.3% along its normal", "values": {"valence_offset_eV": 1.15, "conduction_offset_eV": 0.07, "work_of_separation_J_per_m2": 1.2, "shortest_distance_across_A": 2.86, "interface_dipole_eV": -0.07, "alignment": "between types I and II, as the two conduction edges are nearly level"}, "standard_errors": {}, "definitions": {"valence_offset_eV": "The film's valence edge less the substrate's.", "conduction_offset_eV": "The film's conduction edge less the substrate's.", "work_of_separation_J_per_m2": "The energy to part the interface into two relaxed slabs, with the film still strained.", "shortest_distance_across_A": "The shortest distance between an atom of the substrate and one of the film.", "interface_dipole_eV": "How far joining raises the film's levels against the substrate's, from where a common vacuum level puts them."}, "search": ["the learned potential PET-MAD, with D3's dispersion, relaxed 32 placings, and has a work of separation of 1.26 J/m² for this one", "SrSe ends, before relaxing and in one cell of its face, in SrSe, SrSe at 3.1 Å", "Ca₄As₂O ends, before relaxing and in one cell of its face, in Ca, As at 0.5 Å, Ca₂O at 2.6 Å"], "other_endings": [], "bonding": "shortest distance across 2.86 Å (Ca–Se, the film's atom first); contacts within 1.17 times their covalent radii and 0.7 Å of both atoms' shortest: Ca–Se 5.1 per nm² at 2.86 Å, As–Sr 5.1 per nm² at 3.22 Å", "structure": {"cell_A": [[4.42, 0.0, 0.0], [0.0, 4.42, 0.0], [0.0, 0.0, 53.76]], "symbols": "Sr Se Sr Se Sr Se Sr Se Sr Se Sr Se Ca As Ca Ca O As Ca Ca As Ca Ca O As Ca Ca As Ca Ca O As Ca", "substrate_atoms": 12, "positions_from_the_learned_potential_A": [[2.21, 2.21, 7.39], [0.0, 0.0, 7.31], [0.0, 0.0, 10.43], [2.21, 2.21, 10.46], [2.21, 2.21, 13.57], [0.0, 0.0, 13.57], [0.0, 0.0, 16.69], [2.21, 2.21, 16.69], [2.21, 2.2, 19.8], [4.42, 4.42, 19.83], [4.42, 4.41, 22.97], [2.2, 2.2, 22.89], [2.2, 2.19, 46.45], [4.42, 4.4, 46.02], [2.21, 4.4, 43.88], [4.42, 2.19, 43.88], [2.21, 2.19, 43.93], [4.42, 4.4, 41.74], [2.21, 2.19, 41.21], [4.42, 4.4, 38.78], [2.21, 2.19, 38.25], [4.42, 2.19, 36.11], [2.21, 4.4, 36.11], [4.42, 4.4, 36.11], [2.21, 2.19, 33.96], [4.42, 4.4, 33.43], [2.21, 2.19, 31.0], [4.42, 4.4, 30.47], [2.2, 4.4, 28.35], [4.42, 2.19, 28.34], [2.21, 2.19, 28.33], [4.42, 4.4, 26.19], [2.21, 2.19, 25.75]], "relaxed_positions_A": [[2.21, 2.21, 7.39], [0.0, 0.0, 7.31], [0.0, 0.0, 10.43], [2.21, 2.21, 10.46], [2.21, 2.21, 13.57], [0.0, 0.0, 13.57], [0.0, 0.0, 16.69], [2.21, 2.21, 16.69], [2.21, 2.2, 19.8], [4.42, 4.42, 19.83], [4.42, 4.41, 22.97], [2.2, 2.2, 22.89], [2.2, 2.19, 46.45], [4.42, 4.4, 46.02], [2.21, 4.4, 43.88], [4.42, 2.19, 43.88], [2.21, 2.19, 43.93], [4.42, 4.4, 41.74], [2.21, 2.19, 41.21], [4.42, 4.4, 38.78], [2.21, 2.19, 38.25], [4.42, 2.19, 36.11], [2.21, 4.4, 36.11], [4.42, 4.4, 36.11], [2.21, 2.19, 33.96], [4.42, 4.4, 33.43], [2.21, 2.19, 31.0], [4.42, 4.4, 30.47], [2.2, 4.4, 28.35], [4.42, 2.19, 28.34], [2.21, 2.19, 28.33], [4.42, 4.4, 26.19], [2.21, 2.19, 25.75]], "largest_force_eV_per_A": 0.066}, "run_times": ["structure search with the learned potential PET-MAD and D3 (33 atoms): 101 s on 16 vCPUs (AMD EPYC).", "r²SCAN+rVV10 potentials and edges of a bulk crystal in our DFT code, 2 runs (2 to 7 atoms): 5 to 7 s each on 16 vCPUs (AMD EPYC, Intel Xeon).", "HSE06 band edges of a bulk crystal in our DFT code, 2 runs (2 to 7 atoms): 6 to 9 s each on 16 vCPUs (AMD EPYC).", "r²SCAN+rVV10 relaxation of a slab in our DFT code, 3 runs (12 to 33 atoms): 18 to 31 s each on 16 vCPUs (AMD EPYC).", "r²SCAN+rVV10 single point of a slab in our DFT code, 3 runs (12 to 33 atoms): 9 to 35 s each on 16 vCPUs (AMD EPYC)."]}